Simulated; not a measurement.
{"series": "Selective deposition: Ru(EtCp)₂ [bis(ethylcyclopentadienyl)ruthenium] on a layer of SiMe₃(NHSiMe₃) [hexamethyldisilazane] on each surface", "what_changes": "the surface", "about": "These values are gathered from the members' own records, and the series may have further members that aren't given here. A pair of members is compared in the methods that have both. The methods disagree on it if two put it in opposite orders, each by more than any stated margin, and it's otherwise too close to tell if one is within that margin. Signs are counted likewise. A percentage is null where the mean size is within the margin. Agreement between methods doesn't show that they're right.", "quantities": [{"quantity": "the whole precursor's adsorption energy on the full layer, in eV", "methods_and_checks": ["Plane-wave PAW DFT on slabs in the DFT code. Learned potentials proposed the structures, r²SCAN+rVV10 converged them, and any other method is a single point on those. Energies have no zero-point terms. Each member has the fastest of its searched reactions, by transition-state theory at 250 °C and 10 Pa, so the sort can change along the series. A product can fall back until its by-product leaves, or until a further step uses it up, which is assumed to take a second. An H atom that splits off an arriving molecule on a metal is assumed not to return. The layer is one packing in a small periodic cell, on an ideal slab, and a missing molecule repeats in every cell. A real layer has a range of gaps, and boundaries and dirt, and can spread aside to make room. A co-reactant can also change it, as by hydrolysing a silane's remaining ligands. So these numbers don't say whether a real film grows. No barrier in a layer has been checked against a measurement. Forty cases on layers were searched again, from another seed and with twice the effort. In r²SCAN+rVV10, 76 bound states moved by 0.06 eV on average (5% of the binding), and three were lower by 0.2 to 0.9 eV. 126 reactions' tops moved by 0.15 eV (13% of their mean distance from the gas's level): 12 were lower by 0.2 to 1.3 eV, and 14 higher by 0.2 to 1.0. So the fastest rate at 250 °C moved over a hundredfold on 17 of 75 faces. Both searches share their potentials and their rules for sites, and can miss the same path. These are calculated steps on ideal slabs, and no forecast of whether or where a film grows, even where the methods agree. A rule that we built on such steps called 22 of 50 published cases of selective deposition rightly (44%), where always saying “no selectivity” gets 25."], "members": [{"member": "amorphous SiO₂ with 4.1 OH per nm²", "r²SCAN+rVV10": -0.61, "rev-vdW-DF2": -0.48, "optB88-vdW": -0.81, "HSE06-D3(BJ)": -0.61, "ωB97M-V": -0.75}, {"member": "bare Ru(0001)", "r²SCAN+rVV10": -0.71, "rev-vdW-DF2": -0.63, "optB88-vdW": -0.92}, {"member": "methylated amorphous SiO₂ (a model of SiOCH), with 2.8 Si–CH₃ and 1.4 OH per nm²", "r²SCAN+rVV10": -0.72, "rev-vdW-DF2": -0.65, "optB88-vdW": -0.97, "HSE06-D3(BJ)": -0.84, "ωB97M-V": -0.83}]}, {"quantity": "the energy of the fastest reaction's top on the full layer, from the reactants, in eV", "methods_and_checks": ["Plane-wave PAW DFT on slabs in the DFT code. Learned potentials proposed the structures, r²SCAN+rVV10 converged them, and any other method is a single point on those. Energies have no zero-point terms. Each member has the fastest of its searched reactions, by transition-state theory at 250 °C and 10 Pa, so the sort can change along the series. A product can fall back until its by-product leaves, or until a further step uses it up, which is assumed to take a second. An H atom that splits off an arriving molecule on a metal is assumed not to return. The layer is one packing in a small periodic cell, on an ideal slab, and a missing molecule repeats in every cell. A real layer has a range of gaps, and boundaries and dirt, and can spread aside to make room. A co-reactant can also change it, as by hydrolysing a silane's remaining ligands. So these numbers don't say whether a real film grows. No barrier in a layer has been checked against a measurement. Forty cases on layers were searched again, from another seed and with twice the effort. In r²SCAN+rVV10, 76 bound states moved by 0.06 eV on average (5% of the binding), and three were lower by 0.2 to 0.9 eV. 126 reactions' tops moved by 0.15 eV (13% of their mean distance from the gas's level): 12 were lower by 0.2 to 1.3 eV, and 14 higher by 0.2 to 1.0. So the fastest rate at 250 °C moved over a hundredfold on 17 of 75 faces. Both searches share their potentials and their rules for sites, and can miss the same path. These are calculated steps on ideal slabs, and no forecast of whether or where a film grows, even where the methods agree. A rule that we built on such steps called 22 of 50 published cases of selective deposition rightly (44%), where always saying “no selectivity” gets 25."], "members": [{"member": "amorphous SiO₂ with 4.1 OH per nm²", "note": "O–[C₃H₉Si]* + Ru(EtCp)₂ → O–Ru(EtCp)* + [C₃H₉Si]EtCp, where the inhibitor's group is in square brackets. Its top is a constrained structure, and no saddle.", "r²SCAN+rVV10": 3.55, "rev-vdW-DF2": 3.64, "optB88-vdW": 3.29, "HSE06-D3(BJ)": 3.78, "ωB97M-V": 3.57}, {"member": "methylated amorphous SiO₂ (a model of SiOCH), with 2.8 Si–CH₃ and 1.4 OH per nm²", "note": "O–H* + Ru(EtCp)₂ → O–Ru(EtCp)* + EtCpH.", "r²SCAN+rVV10": 1.76, "rev-vdW-DF2": 1.81, "optB88-vdW": 1.31, "HSE06-D3(BJ)": 1.85, "ωB97M-V": 1.95}]}, {"quantity": "the whole precursor's adsorption energy on the layer with one molecule missing, in eV", "methods_and_checks": ["Plane-wave PAW DFT on slabs in the DFT code. Learned potentials proposed the structures, r²SCAN+rVV10 converged them, and any other method is a single point on those. Energies have no zero-point terms. Each member has the fastest of its searched reactions, by transition-state theory at 250 °C and 10 Pa, so the sort can change along the series. A product can fall back until its by-product leaves, or until a further step uses it up, which is assumed to take a second. An H atom that splits off an arriving molecule on a metal is assumed not to return. The layer is one packing in a small periodic cell, on an ideal slab, and a missing molecule repeats in every cell. A real layer has a range of gaps, and boundaries and dirt, and can spread aside to make room. A co-reactant can also change it, as by hydrolysing a silane's remaining ligands. So these numbers don't say whether a real film grows. No barrier in a layer has been checked against a measurement. Forty cases on layers were searched again, from another seed and with twice the effort. In r²SCAN+rVV10, 76 bound states moved by 0.06 eV on average (5% of the binding), and three were lower by 0.2 to 0.9 eV. 126 reactions' tops moved by 0.15 eV (13% of their mean distance from the gas's level): 12 were lower by 0.2 to 1.3 eV, and 14 higher by 0.2 to 1.0. So the fastest rate at 250 °C moved over a hundredfold on 17 of 75 faces. Both searches share their potentials and their rules for sites, and can miss the same path. These are calculated steps on ideal slabs, and no forecast of whether or where a film grows, even where the methods agree. A rule that we built on such steps called 22 of 50 published cases of selective deposition rightly (44%), where always saying “no selectivity” gets 25."], "members": [{"member": "amorphous SiO₂ with 4.1 OH per nm²", "r²SCAN+rVV10": -0.74, "rev-vdW-DF2": -0.66, "optB88-vdW": -1.0, "HSE06-D3(BJ)": -0.82, "ωB97M-V": -0.83}, {"member": "bare Ru(0001)", "note": "No sound bound state of the whole precursor was found."}]}, {"quantity": "the energy of the fastest reaction's top on the layer with one molecule missing, from the reactants, in eV", "methods_and_checks": ["Plane-wave PAW DFT on slabs in the DFT code. Learned potentials proposed the structures, r²SCAN+rVV10 converged them, and any other method is a single point on those. Energies have no zero-point terms. Each member has the fastest of its searched reactions, by transition-state theory at 250 °C and 10 Pa, so the sort can change along the series. A product can fall back until its by-product leaves, or until a further step uses it up, which is assumed to take a second. An H atom that splits off an arriving molecule on a metal is assumed not to return. The layer is one packing in a small periodic cell, on an ideal slab, and a missing molecule repeats in every cell. A real layer has a range of gaps, and boundaries and dirt, and can spread aside to make room. A co-reactant can also change it, as by hydrolysing a silane's remaining ligands. So these numbers don't say whether a real film grows. No barrier in a layer has been checked against a measurement. Forty cases on layers were searched again, from another seed and with twice the effort. In r²SCAN+rVV10, 76 bound states moved by 0.06 eV on average (5% of the binding), and three were lower by 0.2 to 0.9 eV. 126 reactions' tops moved by 0.15 eV (13% of their mean distance from the gas's level): 12 were lower by 0.2 to 1.3 eV, and 14 higher by 0.2 to 1.0. So the fastest rate at 250 °C moved over a hundredfold on 17 of 75 faces. Both searches share their potentials and their rules for sites, and can miss the same path. These are calculated steps on ideal slabs, and no forecast of whether or where a film grows, even where the methods agree. A rule that we built on such steps called 22 of 50 published cases of selective deposition rightly (44%), where always saying “no selectivity” gets 25."], "members": [{"member": "amorphous SiO₂ with 4.1 OH per nm²", "note": "O–H* + Ru(EtCp)₂ → O–Ru(EtCp)* + EtCpH.", "r²SCAN+rVV10": 1.54, "rev-vdW-DF2": 1.64, "optB88-vdW": 1.2, "HSE06-D3(BJ)": 1.75, "ωB97M-V": 1.75}]}]}